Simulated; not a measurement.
{"formula": "Pd2Pt6In", "space_group": "P4_2/mnm", "property": "plasma frequency and Fermi velocity", "method": {"name": "r²SCAN", "program": "The DFT code and BoltzTraP2 26.3.1", "known_error": "In our tests on 28 metals, its plasma frequencies missed the measured ones by 13% in the median and were mostly too high, most of all in the magnets Fe and FeSn, at 1.7 and 2.6 times the measured."}, "notes": ["BoltzTraP2 interpolated the bands from 3390 irreducible k-points. The sums over the Fermi surface are at 300 K, without spin–orbit coupling. The plasma frequency is Drude's, unscreened. All electrons are taken to have one mean free path λ, which isn't calculated. Correlations that make electrons heavier are left out."], "values": {"plasma_frequency_eV": 4.52, "rms_fermi_velocity_1e5_m_per_s": 3.49, "resistivity_times_mean_free_path_1e-16_ohm_m2": 9.99, "lowest_plasma_frequency_eV": 4.45, "highest_plasma_frequency_eV": 4.56, "resistivity_times_mean_free_path_along_best_axis_1e-16_ohm_m2": 9.63, "resistivity_times_mean_free_path_along_worst_axis_1e-16_ohm_m2": 10.8}, "structure": {"cell": {"a": 8.446, "c": 3.925}, "sites": [["Pd", "4f", 0.3369, 0.3369, 0], ["Pt", "4g", 0.3288, 0.6712, 0], ["Pt", "8i", 0.0054, 0.3346, 0], ["In", "2a", 0, 0, 0]], "relaxed_in": "r²SCAN", "starting_structure": "a guess, made by putting other elements into another crystal's structure, and relaxing or resizing it with learned potentials"}, "ground_state": {"method": "r²SCAN", "program": "dft", "energy_above_hull_meV_per_atom": 0, "magnetic_order": "none"}, "notes_on_the_results": {"notes": ["The plasma frequency is 4.56 eV in the ab plane and 4.45 along c, with a root mean square of 4.52. On their own k-mesh, these sums have 1.00 states per eV and atom at the Fermi level.", "The resistivity times λ is 9.63 × 10⁻¹⁶ Ω m² in the ab plane and 10.8 along c, with a harmonic mean of 9.99."]}, "run_times": {"this_property": ["r²SCAN single point with band energies, 18 runs (18 atoms, 160 k-points): from 11 s (bands at 40 k-points) to 75 s (bands at 565 k-points) on 16 vCPUs, summing to 15 min.", "BoltzTraP2, band interpolation and Boltzmann transport, 5 runs (18 atoms, 16 bands): from 5 s (40 irreducible k-points) to 16 s (1,290 irreducible k-points) on 4 vCPUs (Intel Xeon), summing to 44 s.", "BoltzTraP2, band interpolation and Boltzmann transport (18 atoms, 16 bands, 3,390 irreducible k-points): 61 s on 32 vCPUs (Intel Xeon).", "Together these used 4.7 vCPU-hours."]}}